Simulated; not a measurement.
{"subject": "Segregation of Ga to the Σ9 (114)[1-10] symmetric tilt boundary of Mo (bcc)", "series": ["Guests at the Σ9 (114)[1-10] symmetric tilt boundary of Mo (bcc), in which the guest changes", "Ga at the grain boundaries of Mo (bcc), in which the boundary changes", "Ga at the Σ9 (114)[1-10] symmetric tilt boundary of bcc metals, in which the host changes"], "method": "Plane-wave PAW r²SCAN, at a cutoff of 450 eV, with no spin–orbit coupling, zero-point energy or entropy. The periodic cell has 144 sites and one guest for every 0.84 nm² of the boundary, 8.9 Å from its images. Its size is fixed, and its second boundary, whose atoms are held, is 13.6 Å away. The learned potential PET-MAD proposed forms at the boundary from 25 starts. r²SCAN relaxed 6 of those forms, mostly the likeliest to be lowest. The perfect crystal, in a cell of 128 sites, was searched likewise. The starts had the guest both on sites and in holes, and an atom that it replaces goes to the perfect crystal. A guest beside a vacancy wasn't tried, and a large one may lie lower there. Relaxations ran to 0.015 eV/Å, looser than the program's default, on 5 k-points with a Gaussian smearing of 0.25 eV. Each energy is a single point on 24 k-points, at a smearing of 0.15 eV, with a search for lower electronic states, extrapolated to no smearing. In those the program solves a few k-points and interpolates to the rest, which isn't its default, and the search's trials take a coarser mesh. The other cells' meshes are about as dense. The other methods are such single points on r²SCAN's lowest structures, scaled to their own volume of Mo: PBEsol (300 eV, lengths × 0.9932) and RPBE (300 eV, lengths × 1.008). Neighbours are an element's atoms up to 1.25 times as far as its nearest. A segregation energy is a form's energy less that of the guest's lowest form in the perfect crystal, so a negative one means that the boundary binds it. Whether the guest would dissolve or precipitate isn't tested.", "known_errors": "In our tests on 14 cases in metals, twice the area moved the lowest segregation energy by 0.04 eV on average (6% of the mean size, and at most 0.20 eV), and the change in the work of separation by 0.05 eV on average (5% of the mean size, and at most 0.39 eV). Harder searches on other potentials found a form over 0.05 eV lower, in the bulk or at the boundary, in none of 40 random cases, and on the faces in 1 of 40.", "lab_check": "This sort missed its lab check, of segregation energies in metals. Differences between guests' enthalpies in one metal were off by 0.43 eV, or 139% of their measured size. The median of three of our higher-energy boundaries stood for a polycrystal. Ours is the lowest site's energy at 0 K, while a measurement is made hot, and averages over many sites.", "clean_boundary": {"method": "r²SCAN", "crystal": "bcc", "sigma": 9, "disorientation_deg": 38.94, "energy_J_m2": 2.092, "excess_volume_A": 0.28, "work_of_separation_J_m2": 4.62, "roomiest_hole_radius_A": 2.16, "roomiest_hole_radius_in_the_bulk_A": 1.76, "repeat_in_coincidence_cells": 1, "found_by": "A search of 4,079 trials on interatomic potentials, ranked by the learned PET-MAD, varied the grains' slide, the boundary's number of atoms and its repeat, at the crystal's composition. r²SCAN relaxed the lowest candidates, and this is the lowest of those that ended soundly, or the simplest that ties with it."}, "in_the_perfect_crystal": [{"form": "in place of Mo", "r²SCAN": {"site_without_the_guest": {"neighbours": "14 Mo at a mean 2.91 Å", "Voronoi_volume_A3": 15.6}, "guest_to_neighbours_A": {"Mo": [2.76, 2.76, 2.76, 2.76, 2.76, 2.76, 2.76, 2.76, 3.11, 3.11, 3.11, 3.11, 3.11, 3.11]}, "guest_Voronoi_volume_A3": 15.9, "largest_move_of_the_host_A": 0.04, "guest_Bader_charge_e": -0.21}}], "at_the_boundary": [{"form": "in place of Mo, on the plane (the tightest site)", "such_places_per_nm2": 4.75, "r²SCAN": {"site_without_the_guest": {"neighbours": "11 Mo at a mean 2.78 Å", "Voronoi_volume_A3": 15.1}, "guest_to_neighbours_A": {"Mo": [2.58, 2.61, 2.66, 2.66, 2.66, 2.66, 2.67, 2.87, 2.88, 2.99, 2.99]}, "guest_Voronoi_volume_A3": 14.8, "largest_move_of_the_host_A": 0.15, "guest_Bader_charge_e": -0.51, "segregation_energy_eV": -0.81}}, {"form": "in place of Mo, 1.5 Å from the plane", "such_places_per_nm2": 4.75, "r²SCAN": {"site_without_the_guest": {"neighbours": "13 Mo at a mean 2.89 Å", "Voronoi_volume_A3": 15.7}, "guest_to_neighbours_A": {"Mo": [2.59, 2.64, 2.64, 2.71, 2.71, 2.72, 2.76, 2.89, 2.99, 2.99, 3.0]}, "guest_Voronoi_volume_A3": 15.8, "largest_move_of_the_host_A": 0.54, "guest_Bader_charge_e": -0.42, "segregation_energy_eV": -0.35}}, {"form": "in place of Mo, 1.3 Å from the plane", "such_places_per_nm2": 4.75, "r²SCAN": {"site_without_the_guest": {"neighbours": "11 Mo at a mean 2.84 Å", "Voronoi_volume_A3": 16.3}, "guest_to_neighbours_A": {"Mo": [2.59, 2.65, 2.65, 2.71, 2.71, 2.71, 2.77, 2.92, 3.0, 3.0, 3.01]}, "guest_Voronoi_volume_A3": 16.0, "largest_move_of_the_host_A": 0.14, "guest_Bader_charge_e": -0.4, "segregation_energy_eV": -0.32}}, {"form": "in place of Mo, 0.3 Å from the plane (the roomiest site)", "such_places_per_nm2": 4.75, "r²SCAN": {"site_without_the_guest": {"neighbours": "12 Mo at a mean 3.05 Å", "Voronoi_volume_A3": 19.3}, "guest_to_neighbours_A": {"Mo": [2.75, 2.92, 2.94, 3.0, 3.01, 3.04, 3.05, 3.1, 3.1, 3.1, 3.26, 3.31, 3.32, 3.42, 3.42]}, "guest_Voronoi_volume_A3": 19.7, "largest_move_of_the_host_A": 0.06, "guest_Bader_charge_e": -0.04, "segregation_energy_eV": -0.25}}, {"form": "in place of Mo, 1.9 Å from the plane", "such_places_per_nm2": 4.75, "r²SCAN": {"site_without_the_guest": {"neighbours": "9 Mo at a mean 2.82 Å", "Voronoi_volume_A3": 16.7}, "guest_to_neighbours_A": {"Mo": [2.59, 2.67, 2.68, 2.77, 2.77, 2.81, 3.03, 3.04, 3.12, 3.17, 3.18]}, "guest_Voronoi_volume_A3": 17.2, "largest_move_of_the_host_A": 0.08, "guest_Bader_charge_e": -0.28, "segregation_energy_eV": -0.17}}, {"form": "in place of Mo, 3.6 Å from the plane", "such_places_per_nm2": 4.75, "r²SCAN": {"site_without_the_guest": {"neighbours": "13 Mo at a mean 2.89 Å", "Voronoi_volume_A3": 15.7}, "guest_to_neighbours_A": {"Mo": [2.7, 2.73, 2.73, 2.74, 2.74, 2.77, 2.77, 2.77, 3.05, 3.1, 3.1, 3.14, 3.14]}, "guest_Voronoi_volume_A3": 16.0, "largest_move_of_the_host_A": 0.46, "guest_Bader_charge_e": -0.29, "segregation_energy_eV": 0.08}}], "lowest_form": {"segregation_energy_eV": {"r²SCAN": -0.81, "PBEsol": -0.72, "RPBE": -0.66}, "agreement": "The methods agree on the sign. In r²SCAN, PBEsol and RPBE the boundary binds the guest. They span 0.15 eV, or 19% of the largest."}, "cohesion": {"method": "The cell is parted at the weakest cut that was found for the clean boundary (others may be as weak) by 13 Å of vacuum, with a dipole correction, and relaxed. The change in the work of separation is the guest's energy on the faces less that in its lowest form at the boundary (Rice and Wang's measure), so a positive one strengthens it and a negative one embrittles it. This is ideal brittle parting, with no plasticity, and it matters only as far as the guest gathers there. r²SCAN relaxed 3 of the potential's forms on the faces.", "lab_check": "This sort passed its lab check, of the sign of a guest's effect on cohesion in metals. Most of those measurements are loose, and the size of the change is unchecked.", "with_the_guest_in_its_lowest_form_on_or_just_under_either_face": {"form": "added, 0.8 Å beyond the outermost plane of a face", "r²SCAN": {"guest_to_neighbours_A": {"Mo": [2.65, 2.68, 2.68, 2.72, 2.98, 3.03, 3.03]}, "largest_move_of_the_host_A": 0.11, "guest_Bader_charge_e": -0.33, "change_in_work_function_eV": 0.17, "segregation_energy_eV": -1.92}, "change_in_work_of_separation_eV_per_guest": {"r²SCAN": -1.11, "PBEsol": -1.13, "RPBE": -1.16}, "at_this_coverage": {"r²SCAN": {"J_m2": -0.21, "percent_of_the_clean_work": -4.6}}, "agreement": "The methods agree on the sign. In r²SCAN, PBEsol and RPBE it lowers the work of separation of the boundary. They span 0.05 eV, or 4% of the largest."}, "with_the_guest_left_where_that_cut_finds_it": {"form": "in place of Mo, in the outermost plane of a face", "r²SCAN": {"site_without_the_guest": {"neighbours": "5 Mo at a mean 2.65 Å"}, "guest_to_neighbours_A": {"Mo": [2.61, 2.68, 2.68, 2.68, 2.97, 3.13, 3.13]}, "largest_move_of_the_host_A": 0.1, "guest_Bader_charge_e": -0.38, "change_in_work_function_eV": 0.02, "segregation_energy_eV": -1.81}, "change_in_work_of_separation_eV_per_guest": {"r²SCAN": -0.99, "PBEsol": -1.04, "RPBE": -1.06}, "at_this_coverage": {"r²SCAN": {"J_m2": -0.19, "percent_of_the_clean_work": -4.1}}, "agreement": "The methods agree on the sign. In r²SCAN, PBEsol and RPBE it lowers the work of this parting, which isn't the easiest. They span 0.07 eV, or 7% of the largest."}}, "structure": {"about": "The lowest form at the boundary, relaxed in r²SCAN, in Å, from the guest outwards. The boundary is normal to z.", "cell": [[8.912, 0.0, 0.0], [0.0, 9.452, 0.0], [0.0, 0.0, 27.294]], "atoms": "Ga 0.00 0.00 0.00; Mo 0.00 -1.62 -2.02; Mo 0.00 -1.69 1.99; Mo -2.24 0.46 1.35; Mo 2.24 0.46 1.35; Mo -2.24 0.55 -1.33; Mo 2.24 0.55 -1.33; Mo 0.00 2.67 0.10; Mo 0.00 0.98 2.70; Mo 0.00 1.06 -2.68; Mo 2.14 -2.08 0.24; Mo -2.14 -2.08 0.24; Mo -2.23 -1.05 -3.43; Mo 2.23 -1.05 -3.43; Mo 2.23 3.04 1.98; Mo -2.24 3.04 1.98; Mo -2.23 -1.13 3.46; Mo 2.23 -1.13 3.46; Mo 2.23 3.11 -1.99; Mo -2.23 3.11 -1.99; Mo 0.00 -4.15 -1.34; Mo -4.46 -0.03 -0.01; Mo 0.00 -4.26 1.38; Mo 0.00 -0.51 -4.94; Mo 0.00 3.59 3.46; Mo 0.00 -0.60 4.95; Mo 0.00 3.68 -3.42; Mo -2.22 1.53 4.24; Mo 2.22 1.53 4.24; Mo 2.22 1.61 -4.21; Mo -2.22 1.61 -4.21; Mo -2.23 -3.64 -2.73; Mo 2.23 -3.64 -2.73; Mo 2.23 -3.73 2.76; Mo -2.23 -3.73 2.76; Mo -4.46 -1.61 -2.03; Mo 4.45 2.59 0.16; Mo -4.46 -1.68 2.00; Mo -2.23 4.69 0.00; Mo 2.23 4.69 0.00; Mo 0.00 -3.12 -4.23; Mo 0.00 -3.21 4.26; Mo -4.46 1.00 2.77; Mo -4.45 1.09 -2.75; Mo 0.00 2.02 5.70; Mo 0.00 2.12 -5.68; Mo -4.45 -4.15 -1.36; Mo 4.46 -4.22 1.36; Mo -2.23 -2.61 -5.70; Mo 2.23 -2.61 -5.70; Mo 4.46 -0.50 -4.94; Mo 4.46 3.59 3.45; Mo -4.46 -0.60 4.95; Mo -2.23 -2.70 5.72; Mo 2.23 -2.70 5.72; Mo -4.46 3.68 -3.43; Mo -2.22 0.01 -6.40; Mo 2.23 0.01 -6.40; Mo -2.22 -0.08 6.43; Mo 2.23 -0.08 6.43; Mo -2.22 4.12 4.95; Mo 2.22 4.12 4.95; Mo 2.23 4.22 -4.93; Mo -2.23 4.22 -4.93; Mo -4.46 -3.11 -4.23; Mo -4.46 -3.20 4.26; Mo 0.00 -2.08 -7.20; Mo -4.45 2.03 5.72; Mo -4.45 2.12 -5.70; Mo 0.00 -2.17 7.23; Mo 0.00 0.54 -7.91; Mo 0.00 4.63 6.44; Mo 0.00 0.44 7.93; Mo 0.00 -4.73 -6.40; Mo 2.23 2.55 7.23; Mo -2.23 2.55 7.23; Mo 2.23 2.65 -7.19; Mo -2.23 2.65 -7.20; Mo -4.45 -2.07 -7.20; Mo -4.45 -2.17 7.23; Mo -2.23 -1.56 -8.68; Mo 2.23 -1.56 -8.68; Mo -4.45 4.64 6.43; Mo -4.45 0.54 -7.91; Mo -4.45 0.44 7.94; Mo -4.45 -4.72 -6.40; Mo -2.22 -1.66 8.69; Mo 2.23 -1.66 8.69; Mo 0.00 3.06 8.68; Mo -2.23 -4.19 -7.91; Mo 2.23 -4.19 -7.91; Mo 0.00 3.17 -8.67; Mo -2.23 -4.29 7.93; Mo 2.23 -4.29 7.94; Mo -2.23 1.05 -9.38; Mo 2.23 1.05 -9.38; Mo -2.23 0.94 9.41; Mo 2.23 0.94 9.41; Mo 0.00 -3.68 -9.38; Mo 0.00 -3.78 9.41; Mo 0.00 -1.02 -10.17; Mo -4.45 3.06 8.69; Mo -4.45 3.17 -8.68; Mo 0.00 -1.12 10.20; Mo 0.00 1.58 -10.87; Mo 0.00 1.48 10.91; Mo -4.45 -3.68 -9.38; Mo -2.23 3.60 10.20; Mo 2.23 3.60 10.20; Mo -2.22 3.70 -10.17; Mo 2.23 3.70 -10.17; Mo -4.45 -3.78 9.41; Mo -4.45 -1.02 -10.17; Mo -4.45 -1.13 10.20; Mo -2.22 -3.15 -10.87; Mo 2.23 -3.15 -10.87; Mo -2.22 -3.25 10.91; Mo 2.23 -3.25 10.91; Mo -2.23 -0.55 11.62; Mo 2.23 -0.55 11.62; Mo -4.45 1.58 -10.87; Mo -2.23 -0.46 -11.64; Mo 2.23 -0.46 -11.64; Mo -4.45 1.48 10.91; Mo 0.00 4.17 11.62; Mo 0.00 4.27 -11.64; Mo 0.00 -2.62 -12.27; Mo 0.00 -2.73 12.30; Mo -2.23 2.11 -12.27; Mo 2.23 2.11 -12.27; Mo -2.23 2.00 12.30; Mo 2.23 2.00 12.30; Mo -4.45 4.17 11.62; Mo -4.45 4.27 -11.64; Mo -4.45 -2.62 -12.27; Mo -4.45 -2.73 12.30; Mo 0.00 -0.01 -13.43; Mo 0.00 2.62 13.64; Mo -2.23 -2.11 13.64; Mo 2.23 -2.11 13.64; Mo -4.45 -0.01 -13.43; Mo -2.23 4.71 -13.43; Mo 2.23 4.71 -13.43; Mo -4.45 2.62 13.64"}, "run_times": ["relaxations with the learned potential PET-MAD, which propose the guest's sites, 3 runs (128 to 144 atoms): 80 to 129 s each on 16 vCPUs (AMD EPYC, Intel Xeon).", "r²SCAN relaxation, 14 runs (128 to 144 atoms): 177 to 2,177 s each on 8 vCPUs (AMD EPYC, AMD EPYC 9755, Intel Xeon).", "r²SCAN single point, with a search for lower electronic states, in the DFT code, 2 runs (128 atoms): 340 to 475 s each on 16 vCPUs (AMD EPYC, Intel Xeon).", "PBEsol stresses of the perfect crystal, for its lattice, in the DFT code (1 atoms): 5 s on 16 vCPUs (AMD EPYC).", "PBEsol single point, with a search for lower electronic states, in the DFT code, 4 runs (128 to 144 atoms): 144 to 1,370 s each on 16 vCPUs (AMD EPYC, Intel Xeon).", "RPBE stresses of the perfect crystal, for its lattice, in the DFT code (1 atoms): 4 s on 16 vCPUs (AMD EPYC).", "RPBE single point, with a search for lower electronic states, in the DFT code, 4 runs (128 to 144 atoms): 100 to 686 s each on 16 vCPUs (AMD EPYC, Intel Xeon).", "r²SCAN single point, with a search for lower electronic states, in the DFT code (144 atoms): 48 s on one H200.", "r²SCAN single point, with a search for lower electronic states, in the DFT code, 9 runs (144 to 145 atoms): 49 to 106 s each on one H100.", "PBEsol single point, with a search for lower electronic states, in the DFT code, 3 runs (144 to 145 atoms): 27 to 42 s each on one H100.", "RPBE single point, with a search for lower electronic states, in the DFT code (144 atoms): 27 s on one H200.", "r²SCAN relaxation (144 atoms): 19 s on one H200.", "r²SCAN relaxation, 4 runs (144 to 145 atoms): 321 to 716 s each on 16 vCPUs (AMD EPYC).", "r²SCAN single point, with a search for lower electronic states, in the DFT code, in which at least one calculation stopped for want of memory: 229 s on 16 vCPUs (Intel Xeon).", "RPBE single point, with a search for lower electronic states, in the DFT code, 2 runs (144 to 145 atoms): 36 to 52 s each on one H100."]}